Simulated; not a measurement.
{"property": "local vibrational modes of a defect", "host": "α-Al₂O₃", "formula": "Al2O3", "defect": "C on a site of Al paired with Ge on a site of Al", "symbol": "C_Al–Ge_Al", "charge": "0", "space_group_of_the_host": "R-3c", "series": ["Local modes of C on a site of Al paired with another defect, in α-Al₂O₃", "Local modes of C_Al–Ge_Al in α-Al₂O₃, by charge", "Local modes of C_Al–Ge_Al(0) across hosts"], "method": "Every value is calculated by DFT, and not measured, in the plane-wave PAW program VASP 6.6.1, and is in the meta-GGA r²SCAN unless it's under another method's name. The cell has 80 sites, on the lattice of r²SCAN in our DFT code, with one mean-value k-point, a cutoff of 500 eV and the PAW files Al, C_GW_new, Ge_d and O_GW_new. Each run began with a rough one in PBEsol. The form and spin that it starts from were the lowest at this charge in HSE06, in a search of many sites, shapes and spins in our DFT code, on an earlier build, in which this charge is stable for some Fermi levels. That leaves out states whose carrier spreads into the host's bands. Such a search misses a lower form in about 4% of cases. r²SCAN relaxed that start, and moved the light atom (C#1) by ±0.02 Å along three axes. The other force constants began as the perfect supercell's in r²SCAN, with guessed springs for new bonds. Those that a local mode needs were then calculated, by further moves along it, until at least 95% of it lay along calculated moves. That analysis is by our own code. To compare methods, the screened hybrid HSE06 and the GGAs PBEsol and RPBE were each set to relax the defect in that cell, and to move it there along the highest of those modes, up to three (only the highest of a degenerate set), allowing for a small change in their shape. All keep that one lattice. Each method's own would change its values. There is no dispersion term, spin–orbit coupling, temperature or zero-point expansion of the lattice.", "lab_check": "For modes of heavier atoms, r²SCAN passed a check against 45 measured lines in semiconductors, with none in an oxide. It found no mode for one. Its harmonic values of the rest were 2.0% off on average and 9% at worst, and its changes between defects in one host were 8% off, with the right sign in 269 of the 270 that were over 3%. HSE06 was about 2% off, and PBEsol and RPBE 3 to 4% too low. Over both H and heavier atoms, 45 isotope shifts were 4.6% off. Most of the measured lines were read in abstracts, reviews and tables, and no mode in a gap of the host's bands was among them.", "known_error": "In 95 defects in oxides, nitrides and other crystals with wide gaps, a cell of about twice this size changed local modes by 0.5% on average and 2.6% at most, but for one that relaxed otherwise. A 2×2×2 k-mesh changed those of about 120 defects by 0.2% on average and 3% at most. Harder PAW files at 950 eV changed 115 defects' modes by 0.5% on average and 7% at most. Moving every atom changed three defects' by at most 0.2%. A mode near a band's edge can count as local in one cell and not in another, and one can be missed if it's weakly localised, above all in a gap, or if it lies mostly on a displaced neighbour. Under 1,000 cm⁻¹ HSE06's values, which come from its forces, are now and then rough. ", "definitions": "A local mode here lies outside the perfect crystal's phonon bands (over 1% above their top, or in a gap and 2.5% clear of them), and has at least 30% of its kinetic energy on the light atoms and their neighbours. The defect's other atoms may have modes of their own, which are given apart, and only where they were calculated and lie over 2% above the bands. The point group is that of the atoms within about 3 Å of the defect, to 0.05 Å. Modes that it makes degenerate are given as one, at their mean, since the cell's shape and its k-points can split them, and can lower the point group too. Wavenumbers are harmonic unless they're called anharmonic, and are for each element's commonest isotope. Whether a mode shows in infrared absorption or Raman scattering isn't calculated. A light atom's force constants and own wavenumbers are with every other atom held, along its three principal axes, and aren't lines of a spectrum. Its quartiles are those of the wavenumbers among which its kinetic energy along that axis is shared once all atoms move. Inside the host's bands these are rough, since they rest mostly on the perfect crystal's force constants, and are no sharp lines. A small v is a vacancy.", "structure_in_r²SCAN": {"shape": "One C lies between the sites, with 3 O at 1.50 to 1.51 Å and 1 Al at 2.10 Å. One Ge lies on a 6-fold site of Al, with 6 O at 1.85 to 1.95 Å. A 6-fold site of Al is empty, 1.43 Å from the C and 2.45 Å from the Ge. Those two atoms are 3.88 Å apart.", "point_group": "C3", "atoms_Å": {"C#1": "0.000 0.000 0.000", "O#2": "0.776 -1.193 -0.484", "O#3": "0.645 1.272 -0.484", "O#4": "-1.424 -0.075 -0.485", "Al#5": "0.000 0.001 2.103", "Ge#6": "0.001 0.001 -3.877"}, "largest_force_left_eV/Å": 0.006}, "electrons_in_r²SCAN": {"net_spin_μB": 0, "least_gap_within_one_spin_at_the_k_point_eV": 4.2, "energies_of_other_net_spins_above_it_unrelaxed_eV": {"2 μB": 5.01}}, "top_of_the_host's_phonon_bands_in_r²SCAN": "877 cm⁻¹, from the force constants of a perfect cell of 190 sites. Those lack the long-range field of the longest longitudinal optical waves, which may lie higher, or in a gap. Without that field a gap among the optical bands can also close, and a mode in it then isn't listed.", "local_modes": [{"r²SCAN_wavenumber_cm⁻¹": 978, "degeneracy": 1, "lies": "11% above the host's phonon bands", "shares_of_its_kinetic_energy": {"C#1": 0.75, "O#2": 0.07, "O#4": 0.07, "O#3": 0.07}, "moves_for_a_longest_of_1": {"C#1": "0.00 -0.01 -1.00", "O#2": "-0.08 0.07 0.24", "O#3": "-0.02 -0.10 0.24", "O#4": "0.10 0.04 0.24", "Al#5": "0.00 0.00 0.10"}, "changes_of_bonds_with_those_moves": {"C#1–O#2": -0.51, "C#1–O#4": -0.49, "C#1–O#3": -0.48, "C#1–Al#5": 1.1}, "direction_of_C#1's_move": "1° from the c axis", "isotopes_in_r²SCAN": [{"change": "¹³C in place of ¹²C at C#1", "wavenumber_cm⁻¹": 949, "shift_cm⁻¹": -28.4}], "by_method_cm⁻¹": {"r²SCAN": 978, "HSE06": 1009, "PBEsol": 943, "RPBE": 949}, "methods'_range_as_%_of_their_mean": 6.9}], "light_atoms_in_r²SCAN": [{"atom": "C#1", "neighbours_Å": {"O#2": 1.503, "O#4": 1.506, "O#3": 1.506, "Al#5": 2.103}, "principal_axes": [{"axis": "0.00 0.01 1.00", "force_constant_eV/Å²": 34.0, "own_wavenumber_cm⁻¹": 878, "quartiles_cm⁻¹": [980, 980, 980]}, {"axis": "-0.59 0.80 -0.01", "force_constant_eV/Å²": 22.7, "own_wavenumber_cm⁻¹": 717, "quartiles_cm⁻¹": [540, 800, 880]}, {"axis": "0.80 0.59 0.00", "force_constant_eV/Å²": 22.5, "own_wavenumber_cm⁻¹": 714, "quartiles_cm⁻¹": [540, 760, 880]}]}], "bonds_by_method_Å": {"mean from C#1 to O#2, O#4 and O#3": {"r²SCAN": 1.505, "HSE06": 1.484, "PBEsol": 1.495, "RPBE": 1.507}}, "host_crystal": {"primitive_cell_Å": ["-4.7596 0.0000 0.0000", "2.3798 -4.1219 0.0000", "-2.3798 1.3740 4.3321"], "supercell_matrices": {"80 sites": [[-2, -2, 0], [-2, 0, 0], [0, 0, -2]]}}, "run_times": ["r²SCAN relaxation, force constants and local modes, in VASP, in the small cell (80 atoms): 3,502 s on 16 vCPUs (AMD EPYC).", "HSE06 relaxation and displacements, in VASP, in the small cell (80 atoms): 1,580 s on 16 vCPUs (AMD EPYC).", "PBEsol relaxation and displacements, in VASP, in the small cell (80 atoms): 179 s on 16 vCPUs (AMD EPYC).", "RPBE relaxation and displacements, in VASP, in the small cell (80 atoms): 198 s on 16 vCPUs (AMD EPYC).", "r²SCAN single point at another spin, in VASP, in the small cell (80 atoms): 84 s on 16 vCPUs (AMD EPYC)."]}